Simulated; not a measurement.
{"material": "amorphous Si₄₉Sr₂₆Mg₂₅ oxide", "family": "silicate, aluminate and oxynitride glasses", "design": {"Al": 0, "Mg": 25, "Sr": 26, "La": 0, "Y": 0, "Sc": 0, "Ta": 0, "Ti": 0, "nitrogen": 0}, "nominal_atomic_percent": {"Si": 19.68, "Sr": 10.44, "Mg": 10.04, "O": 59.84}, "method": "One small cell of this glass, which a learned potential quenched from the melt. r²SCAN in the DFT code relaxed the atoms without spin, in a cell whose volume the potential had set, and HSE06 was run on the result. A gap lies between a cell's highest filled and lowest empty levels at Γ, so tail and defect states count. The formation energy is from the elements' crystals and O₂ and N₂ molecules, with no correction. The quench is many orders of magnitude faster than any real melt's, and the glass has no hydrogen or pores, so a deposited film may be denser or lighter. This composition may crystallise or unmix when it is really melted.", "check_against_measurements": "None of these values has been checked against measurements.", "atoms_in_the_cell": {"Mg": 8, "O": 48, "Si": 16, "Sr": 8}, "shows_crystalline_order": false, "formation_energy_ev_per_atom": -3.057, "r2scan_gap_ev": 4.708, "hse06_gap_ev": 5.775, "relaxation": {"converged": true, "steps": 7, "energy_change_ev": -0.095, "largest_force_left_ev_per_angstrom": 0.04}, "structure_from_the_learned_potential": {"cubic_cell_side_angstrom": 10.389, "positions_angstrom": {"Mg": [[4.587, 1.293, 0.219], [9.561, 2.258, 1.952], [9.765, 5.003, 0.684], [0.369, 5.616, 8.236], [2.843, 8.859, 7.323], [4.192, 4.762, 0.936], [1.646, 7.078, 10.303], [4.471, 5.031, 3.845]], "O": [[7.209, 4.549, 7.414], [6.844, 3.785, 9.983], [10.306, 0.48, 1.863], [3.537, 0.425, 7.434], [10.126, 3.608, 5.52], [1.738, 1.762, 9.169], [3.644, 3.038, 0.092], [10.09, 6.171, 6.36], [9.221, 1.199, 6.182], [2.956, 4.698, 2.523], [6.891, 5.258, 4.324], [6.926, 7.644, 3.042], [7.396, 8.878, 5.365], [5.599, 5.562, 2.099], [7.366, 6.366, 9.338], [1.145, 9.946, 7.848], [0.866, 5.445, 3.995], [10.049, 7.107, 9.521], [0.7, 1.531, 4.169], [8.162, 8.547, 0.271], [4.408, 6.744, 4.759], [4.235, 5.588, 7.46], [7.042, 10.196, 2.894], [3.403, 8.14, 2.717], [9.257, 4.577, 9.198], [6.212, 1.227, 9.39], [0.144, 9.258, 3.925], [4.742, 8.05, 8.105], [5.732, 1.798, 4.094], [3.317, 3.249, 7.887], [2.768, 8.788, 5.375], [2.331, 0.123, 2.817], [1.629, 8.828, 0.821], [8.352, 5.742, 1.977], [8.119, 2.269, 3.195], [3.997, 6.351, 10.125], [6.194, 1.908, 1.41], [5.066, 9.265, 4.32], [8.626, 1.877, 0.208], [4.096, 9.926, 0.872], [2.279, 7.213, 8.377], [1.863, 4.873, 6.43], [8.21, 8.516, 8.041], [1.478, 1.853, 6.513], [0.388, 3.751, 1.927], [4.097, 3.817, 5.399], [0.901, 6.155, 1.48], [1.599, 4.553, 9.456]], "Si": [[2.514, 3.25, 9.325], [2.022, 0.925, 7.761], [0.507, 5.08, 5.517], [7.08, 2.191, 10.366], [7.01, 5.92, 2.858], [6.768, 1.46, 2.929], [0.092, 1.993, 5.634], [7.679, 4.755, 8.92], [0.706, 0.178, 3.216], [3.805, 8.156, 4.34], [1.354, 4.942, 2.493], [3.842, 6.75, 8.555], [3.4, 4.371, 6.72], [8.489, 7.628, 9.363], [6.654, 9.011, 3.962], [2.849, 9.359, 1.733]], "Sr": [[6.417, 6.602, 6.392], [9.811, 8.865, 6.19], [3.576, 1.23, 4.885], [5.714, 7.933, 0.728], [10.097, 10.38, 9.924], [6.229, 10.021, 7.554], [9.628, 7.911, 2.154], [7.465, 3.154, 5.446]]}}, "structure_relaxed_by_dft": {"cubic_cell_side_angstrom": 10.389, "positions_angstrom": {"Mg": [[4.588, 1.286, 0.266], [9.59, 2.235, 1.994], [9.731, 4.982, 0.718], [0.336, 5.56, 8.243], [2.822, 8.853, 7.284], [4.195, 4.785, 0.922], [1.6, 7.093, 10.277], [4.442, 5.091, 3.846]], "O": [[7.208, 4.521, 7.44], [6.831, 3.773, 10.01], [10.277, 0.434, 1.877], [3.548, 0.403, 7.406], [10.164, 3.583, 5.502], [1.784, 1.757, 9.145], [3.653, 3.037, 0.103], [10.078, 6.125, 6.37], [9.248, 1.183, 6.171], [2.952, 4.714, 2.501], [6.879, 5.281, 4.332], [6.932, 7.655, 3.029], [7.321, 8.869, 5.384], [5.591, 5.578, 2.105], [7.377, 6.353, 9.347], [1.143, 9.951, 7.841], [0.894, 5.453, 4.0], [10.036, 7.106, 9.466], [0.686, 1.513, 4.147], [8.171, 8.557, 0.247], [4.405, 6.791, 4.758], [4.228, 5.615, 7.461], [7.106, 10.207, 2.927], [3.326, 8.102, 2.7], [9.248, 4.542, 9.238], [6.222, 1.207, 9.436], [0.156, 9.241, 3.949], [4.737, 8.065, 8.1], [5.765, 1.772, 4.153], [3.38, 3.249, 7.883], [2.782, 8.872, 5.341], [2.32, 0.107, 2.794], [1.612, 8.849, 0.775], [8.335, 5.743, 1.981], [8.139, 2.286, 3.216], [4.009, 6.374, 10.121], [6.194, 1.899, 1.457], [5.039, 9.297, 4.2], [8.631, 1.898, 0.247], [4.098, 9.899, 0.884], [2.279, 7.229, 8.373], [1.869, 4.863, 6.46], [8.162, 8.502, 8.021], [1.509, 1.824, 6.484], [0.384, 3.753, 1.951], [4.104, 3.861, 5.386], [0.874, 6.155, 1.466], [1.638, 4.552, 9.44]], "Si": [[2.555, 3.25, 9.31], [2.041, 0.911, 7.743], [0.534, 5.061, 5.521], [7.083, 2.189, 0.021], [7.001, 5.923, 2.864], [6.798, 1.455, 2.972], [0.113, 1.972, 5.623], [7.674, 4.732, 8.947], [0.705, 0.151, 3.22], [3.787, 8.185, 4.303], [1.35, 4.955, 2.484], [3.834, 6.772, 8.558], [3.416, 4.382, 6.724], [8.481, 7.629, 9.346], [6.637, 9.018, 3.948], [2.827, 9.335, 1.716]], "Sr": [[6.422, 6.597, 6.422], [9.784, 8.894, 6.197], [3.554, 1.218, 4.84], [5.741, 7.935, 0.726], [10.12, 0.006, 9.93], [6.193, 10.021, 7.566], [9.602, 7.938, 2.167], [7.519, 3.194, 5.437]]}}, "run_times": ["a learned potential's quench at 7 K/ps in LAMMPS, 4 melts to a run, 4 runs (401 to 403 atoms): 3,832 to 3,905 s each on 4 vCPUs (AMD EPYC).", "a learned potential's quench of 6 small cells in LAMMPS (80 atoms): 208 s on 4 vCPUs (AMD EPYC).", "r²SCAN relaxation, 6 runs (77 to 82 atoms): 28 to 136 s each on 16 vCPUs (AMD EPYC, Intel Xeon).", "r²SCAN single point, 6 runs (77 to 82 atoms): 6 to 15 s each on 16 vCPUs (AMD EPYC, Intel Xeon).", "HSE06 single point, 6 runs (77 to 82 atoms): 13 to 55 s each on 16 vCPUs (AMD EPYC, Intel Xeon)."]}